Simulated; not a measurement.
{"title": "Ordered monolayers of R–SH (R = biphenyl-4-yl) on bare Cu₂O(111)", "method": "Plane-wave PAW DFT in VASP 6.6.1, at 0 K with no vibrations. rev-vdW-DF2 relaxed the structures, and r²SCAN+rVV10, optB88-vdW and BEEF-vdW are single points on those. The three vdW-DFs use VASP's recommended PAW datasets at 500 eV, and r²SCAN+rVV10 harder ones at 600 eV. The single points have real-space projectors, a dipole correction and on a metal a finer mesh of k-points than the relaxations. Smearing is Gaussian, of 0.15 eV on a metal and otherwise 0.03, and energies are extrapolated to none. At each density, rigid molecules with extended chains were packed from random starts, the learned potential PET-MAD-S with D3 relaxed and varied the best of those, and DFT relaxed the lowest few. The free molecule is the lowest of up to four conformers, with its chain extended. A second search on the potential began from the lowest arrangements of the heads and their protons that it had found with ethyl tails.", "known_errors": "This kind of calculation missed our marks against measured monolayers, each of which was compared at its measured density, or else at the one with the lowest energy per molecule. For 33 layers the change of work function was off by 0.5 to 0.6 eV (69 to 87%, by the functional), mostly too negative, which is about as poor as guessing one value. Only 8 of those were measured from a clean face, and there rev-vdW-DF2 was off by 0.4 eV (56%). The tilts of 22 were off by 23° (109%), mostly too large. The thicknesses of 13 were off by 18%, and the densities of 18 by 19%, both mostly too small. The energies are unchecked. A second, harder search of 55 random layers found a packing over 0.1 eV lower for 3 of them, by up to 0.3 eV (16%). It moved their changes of work function, which depend strongly on the packing, by about 0.14 eV (12%) on average, and by up to 1.6 eV. Finer k-points moved 16 layers' energies by at most 0.02 eV (0.3% on average). The layer is a perfect crystal with at most three molecules in its cell, on a flat face. So small a cell can space the heads unevenly, which overstates a layer's crowding. A real layer has disordered chains, domains and pinholes, and may rebuild the face, as thiolates do on Cu, Ag and Au by binding adatoms. The search started from the stated form of the head, with acidic protons free to move, so another form may be lower. No barrier to forming the layer, or to its falling apart, was calculated. The energies leave out the entropy that a gas loses on binding, and any solvent, so they don't by themselves say which density forms. ", "face": {"name": "bare Cu₂O(111)", "made": "The slab was cut from the bulk crystal, with 4 trilayers, of which the lowest 2 are held. Its back is bare and relaxed. It keeps the lattice constants of r²SCAN+rVV10, and was relaxed again in each layer's own cell.", "reference": "In some cells the clean face takes another form, which in rev-vdW-DF2 lowers its energy by 0.13 eV per nm², and changes its work function by -0.13 eV. The energies and changes of work function all count from that form, whose gain per area and vacuum level are from runs in one such cell.", "caveat": "This is the stoichiometric face, whose singly bonded Cu have sunk sideways, 1.6 Å from their sites, and move easily. A face without them may be more stable, and wasn't tried."}, "molecule": {"formula": "C₁₂H₁₀S", "smiles": "Sc1ccc(cc1)c1ccccc1", "R": "biphenyl-4-yl"}, "equation": "R–SH → RS* + H*", "notation": "* marks what is on the face, and a negative energy is downhill from the clean face and the gas. The H* is on one of the face's anions. A tilt is from the face's normal, and the thickness runs from the clean face's highest atom to each molecule's highest, both other than H, and is averaged over the cell's molecules. The change of work function is that of the vacuum level over the face, against that under the slab. It leaves out band bending.", "layers": [{"molecules_per_nm²": 4.84, "area_per_molecule_Å²": 20.7, "molecules_in_the_cell": 3, "k_points": "2×3", "energy_of_the_equation_per_molecule_eV": {"rev-vdW-DF2": -2.14, "r²SCAN+rVV10": -2.33, "optB88-vdW": -2.44, "BEEF-vdW": -1.59}, "energy_per_area_in_rev-vdW-DF2_eV_per_nm²": -10.3, "change_of_work_function_eV": {"rev-vdW-DF2": -1.35, "r²SCAN+rVV10": -1.38, "optB88-vdW": -1.35, "BEEF-vdW": -1.23}, "tilt_of_each_tail_degrees": [11, 23, 20], "thickness_Å": 9.8, "each_molecule's_bonds_to_the_face_Å": ["S–Cu 2.19, S–Cu 2.21", "S–Cu 2.15, S–Cu 2.18", "S–Cu 2.18, S–Cu 2.18"], "packings_relaxed_with_the_potential": 426, "DFT's_other_packings_above_it_eV_per_molecule": [0.03, 0.06, 0.08], "doubts": ["Some of these results are doubtful; see the notes after them."], "notes_on_the_results": {"doubts": ["The molecules have pulled 2 Cu a cell out of the face, so they may go on to etch it."]}}, {"molecules_per_nm²": 3.23, "area_per_molecule_Å²": 31.0, "molecules_in_the_cell": 1, "k_points": "3×3", "energy_of_the_equation_per_molecule_eV": {"rev-vdW-DF2": -2.47, "r²SCAN+rVV10": -2.76, "optB88-vdW": -2.76, "BEEF-vdW": -1.99}, "energy_per_area_in_rev-vdW-DF2_eV_per_nm²": -8.0, "change_of_work_function_eV": {"rev-vdW-DF2": -1.12, "r²SCAN+rVV10": -1.1, "optB88-vdW": -1.13, "BEEF-vdW": -1.01}, "tilt_of_each_tail_degrees": [48], "thickness_Å": 7.1, "each_molecule's_bonds_to_the_face_Å": ["S–Cu 2.16, S–Cu 2.22"], "packings_relaxed_with_the_potential": 164, "DFT's_other_packings_above_it_eV_per_molecule": [0.07, 0.13], "notes_on_the_results": {"doubts": ["One of the face's Cu has moved by 1.5 Å under the layer, and the values include that change of the face."]}}], "between_the_densities": {"molecules_per_nm²_with_the_lowest_energy_per_molecule": {"rev-vdW-DF2": 3.23, "r²SCAN+rVV10": 3.23, "optB88-vdW": 3.23, "BEEF-vdW": 3.23}, "one_density_is_within_0.05_eV_of_the_lowest_in_every_method": true, "energy_of_each_added_molecule_eV": {"from 3.23 to 4.84 per nm²": {"rev-vdW-DF2": -1.5, "r²SCAN+rVV10": -1.5, "optB88-vdW": -1.8, "BEEF-vdW": -0.8}}, "note": "An added molecule's energy is a small difference between two layers, which magnifies their errors several times."}, "structure_of_one_layer": {"molecules_per_nm²": 4.84, "cell_Å": [[0.0, 10.362, 0.0], [-5.982, 0.0, 0.0], [0.0, 0.0, 36.0]], "atoms_Å": ["O -5.47 6.92 1.00 held", "Cu -2.01 4.68 2.22 held", "Cu -0.87 7.84 1.72 held", "Cu -4.03 7.78 1.63 held", "Cu -5.60 5.26 1.69 held", "O -2.49 8.65 2.11 held", "O -3.14 5.58 3.47 held", "Cu -2.94 8.86 3.91 held", "Cu -4.65 6.40 4.16 held", "Cu -1.66 6.41 4.21 held", "Cu -0.22 9.05 4.25 held", "O -0.15 7.29 4.84 held", "O -3.26 9.02 5.77", "Cu -0.25 7.20 6.68", "Cu -4.75 9.88 6.53", "Cu -1.75 9.91 6.48", "Cu -3.25 7.28 6.47", "O -3.20 5.59 7.26", "O -0.41 7.09 8.53", "Cu -3.31 5.33 9.13", "Cu 0.16 9.24 10.91", "Cu -4.74 7.95 8.88", "Cu 0.55 6.50 11.20", "O -3.03 8.70 9.11", "O -2.48 1.74 1.00 held", "Cu -5.00 9.86 2.22 held", "Cu -3.86 2.66 1.72 held", "Cu -1.04 2.60 1.63 held", "Cu -2.60 0.08 1.69 held", "O -5.48 3.47 2.11 held", "O -0.15 0.39 3.47 held", "Cu -5.93 3.68 3.91 held", "Cu -1.66 1.22 4.16 held", "Cu -4.65 1.23 4.21 held", "Cu -3.21 3.87 4.25 held", "O -3.14 2.11 4.84 held", "O -0.21 3.83 5.78", "Cu -3.20 2.07 6.69", "Cu -1.74 4.70 6.45", "Cu -4.66 4.68 6.48", "Cu -0.22 2.11 6.55", "O -0.27 0.37 7.30", "O -3.25 2.04 8.55", "Cu -0.05 11.12 9.15", "Cu -4.81 3.12 8.78", "Cu -1.73 3.09 8.80", "Cu -3.12 10.55 8.76", "O -0.32 4.19 9.28", "S 1.12 11.21 11.02", "C 0.51 11.60 12.67", "C -0.78 11.30 13.14", "C -1.06 11.39 14.50", "C -0.09 11.79 15.44", "C 1.16 12.17 14.93", "C 1.46 12.08 13.57", "C -0.39 11.79 16.90", "C 0.57 12.21 17.84", "C 0.31 12.17 19.21", "C -0.92 11.69 19.68", "C -1.88 11.27 18.77", "C -1.62 11.32 17.40", "H -1.55 10.96 12.44", "H -2.06 11.11 14.82", "H 1.95 12.55 15.60", "H 2.46 12.37 13.22", "H 1.54 12.58 17.52", "H 1.08 12.51 19.91", "H -1.11 11.65 20.76", "H -2.84 10.88 19.11", "H -2.39 10.97 16.72", "S 1.98 4.86 11.11", "C 2.97 4.92 12.59", "C 2.31 5.35 13.74", "C 2.92 5.24 14.98", "C 4.20 4.70 15.12", "C 4.87 4.30 13.95", "C 4.27 4.39 12.70", "C 4.77 4.71 16.48", "C 3.99 4.33 17.59", "C 4.47 4.50 18.89", "C 5.73 5.05 19.11", "C 6.52 5.42 18.02", "C 6.04 5.24 16.72", "H 1.30 5.77 13.65", "H 2.44 5.64 15.87", "H 5.88 3.88 14.02", "H 4.80 4.05 11.80", "H 3.00 3.91 17.43", "H 3.85 4.19 19.74", "H 6.10 5.20 20.13", "H 7.50 5.88 18.18", "H 6.60 5.59 15.86", "S -1.26 7.69 11.47", "C -1.71 8.05 13.15", "C -2.99 8.56 13.40", "C -3.44 8.72 14.71", "C -2.62 8.38 15.81", "C -1.30 7.99 15.53", "C -0.85 7.81 14.23", "C -3.15 8.37 17.20", "C -2.42 7.77 18.24", "C -2.92 7.74 19.54", "C -4.17 8.29 19.83", "C -4.91 8.87 18.81", "C -4.40 8.93 17.51", "H -3.66 8.80 12.56", "H -4.45 9.09 14.86", "H -0.61 7.78 16.34", "H 0.17 7.47 14.04", "H -1.45 7.30 18.05", "H -2.33 7.27 20.33", "H -4.57 8.25 20.85", "H -5.89 9.30 19.01", "H -4.99 9.42 16.74", "H -0.37 5.09 8.88", "H -2.71 8.54 10.04", "H -1.21 7.63 8.76"]}, "run_times": ["rev-vdW-DF2 relaxation of a molecule in VASP, with the learned potential PET-MAD-S choosing the steps (23 atoms): 359 s on 32 vCPUs (AMD EPYC).", "single points of a molecule in VASP, in rev-vdW-DF2, optB88-vdW, BEEF-vdW (23 atoms): 350 s on 32 vCPUs (AMD EPYC).", "single points of a molecule in VASP, in r²SCAN+rVV10 (23 atoms): 216 s on 32 vCPUs (Intel Xeon).", "search over packings with the learned potential PET-MAD-S and D3, 7 runs (75 to 117 atoms): 656 to 1,639 s each on 32 vCPUs (AMD EPYC, Intel Xeon).", "rev-vdW-DF2 relaxation in VASP, with the learned potential PET-MAD-S choosing the steps, 4 runs (117 atoms): 1,182 to 1,748 s each on 32 vCPUs (AMD EPYC).", "rev-vdW-DF2 relaxation in VASP, with the learned potential PET-MAD-S choosing the steps, 7 runs (24 to 48 atoms): 591 to 7,971 s each on 16 vCPUs (AMD EPYC).", "single points in VASP, in rev-vdW-DF2, optB88-vdW, BEEF-vdW (117 atoms): 885 s on 32 vCPUs (AMD EPYC).", "single points in VASP, in r²SCAN+rVV10, 4 runs (24 to 117 atoms): 270 to 1,179 s each on 32 vCPUs (AMD EPYC).", "single points in VASP, in rev-vdW-DF2, with spin (117 atoms): 899 s on 32 vCPUs (AMD EPYC).", "single points in VASP, in rev-vdW-DF2, optB88-vdW, BEEF-vdW, 3 runs (24 to 48 atoms): 670 to 1,198 s each on 16 vCPUs (AMD EPYC).", "search over packings with the learned potential PET-MAD-S and D3, 7 runs (33 to 47 atoms): 146 to 262 s each on 16 vCPUs (AMD EPYC, Intel Xeon).", "single points in VASP, in rev-vdW-DF2, with spin (47 atoms): 538 s on 16 vCPUs (AMD EPYC)."]}